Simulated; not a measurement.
{"material": "P-6m2 NbN(10-10) on Fddd Sc₂Te₃(001)", "family": "metals on semiconductors and insulators", "design": {"substrate": "Sc2Te3", "film": "NbN P-6m2", "fit": 1}, "method": "One abrupt interface between two stoichiometric slabs in vacuum, at 0 K, with the film strained to the substrate. Indices are on the axes of each space group's standard setting. Each crystal was relaxed beforehand in r²SCAN+rVV10 in VASP. The learned potential PET-MAD ranked its faces and endings, and with D3 chose the arrangement, and but for magnetic metals and some other magnets set the film's thinning and inner displacements and each slab's far face, which DFT holds as they are. r²SCAN+rVV10 in our DFT code (PAW, 480 eV, dipole correction) relaxed up to 6 Å on each side of the interface, and the same atoms of each slab alone, for up to three pairs of endings. The values are those of the pair with the highest work of separation less the cost of its two cuts, which is the potential's less what the bare slabs gain in DFT. Band edges are those of the unstrained bulk crystals in HSE06, plus any spin–orbit shift from r²SCAN in VASP, lined up by the atoms' potentials in each slab's middle, and followed to the interface along any field there.", "check_against_measurements": {"summary": "The barriers were compared with published measurements on 249 pairs, whatever face was measured and with a pair's two barriers related by its measured gap, and were 0.45 eV off for electrons and 0.53 for holes (root mean square), with the largest misses on wide gaps. Their differences between two substrates under one metal beat predicting none, though for electrons only narrowly without the gaps of over 5 eV, but those between two metals on one substrate didn't: they were 0.44 eV off against 0.38, though 70% of those measured at 0.2 eV or more had the right sign. The works were compared with those of 62 pairs, mostly from liquid drops on ceramics or glass and then raised by 28% (the median by which the solid metals' calculated surface energies exceed their liquids' measured surface tensions), and were 0.76 J/m² too high on average, most of all on nitrides, SiC and diamond, and their differences were worse than predicting none (1.04 against 0.54 J/m²). The dipole is unchecked. Where two metals' barriers were calculated to differ by 0.65 eV or more, the measured difference was typically a third of that, so a ranking of metals is the calculation's, and may not hold in real contacts. The 25 electron barriers that were calculated at 0.6 eV or less, with 1.5 eV or more for holes, were 0.5 eV too low on average. About a fifth of the library was added after this comparison: most of its magnets, ordered alloys and semimetals, every crystal of over 24 atoms, and those with Pr, Nd or a noble gas. Eleven electron barriers with those metals, seven of them Cr's, were then 0.77 eV off, or 0.43 without Cr on BN, which was 2.2 eV too low. Three more were stopped unfinished.", "properties": {"electron barrier": {"bar": "missed, with an error in a change of substrate of 0.63 eV, against a bar of 0.40 and 1.31 for predicting no change", "least_change_taken_as_resolved": "0.65 eV"}, "hole barrier": {"bar": "missed, with an error in a change of substrate of 0.80 eV, against a bar of 0.40 and 1.71 for predicting no change", "least_change_taken_as_resolved": "0.8 eV"}}, "failed": {"a barrier's change between two metals on one substrate": "an error of 0.44 eV, against a bar of 0.40 and 0.38 for predicting no change", "work of separation": "an error in a change of 1.04 J/m², against a bar of 0.45 and 0.54 for predicting no change"}}, "warnings": ["Nothing tests how far the two crystals would react in time, or whether this interface could be grown. Other faces, endings or oxygen contents can give very different values."], "caution": "Some of these results are doubtful; see the notes after them.", "substrate": {"formula": "Sc2Te3", "space_group": "Fddd", "lattice_lengths_A": [8.261, 11.688, 24.725], "face": "(001)", "cells_in_the_ending": 1, "outer_planes_before_relaxing": "ScTe₂, Sc₂Te₂ at 2.1 Å", "on_the_relaxed_bare_face": "each element's outermost atom lies at a depth of 0.0 Å for Te and 0.5 Å for Sc", "hse06_gap_eV": 0.33, "r2scan_rvv10_gap_without_spin_orbit_coupling_eV": 0.25, "spin_orbit_coupling_included": true, "bare_ionisation_energy_eV": 4.74, "bare_electron_affinity_eV": 4.41}, "film": {"formula": "NbN", "space_group": "P-6m2", "lattice_lengths_A": [2.948, 2.948, 2.873], "face": "(10-10)", "cells_in_the_ending": 1, "outer_planes_before_relaxing": "N, Nb at 0.9 Å, N at 2.6 Å", "on_the_relaxed_bare_face": "each element's outermost atom lies at a depth of 0.0 Å for N and 0.6 Å for Nb", "note": "The lattice lengths are the unstrained crystal's, and the bare levels the strained film's.", "bare_work_function_eV": 5.53}, "fit": "12 cells of NbN(10-10) on 2 of Sc₂Te₃(001), with [0001] along [100], in 96.6 Å² and 200 atoms; the film is strained by −0.9% and −4.2% in the plane and +1.3% along its normal", "values": {"electron_barrier_eV": 0.79, "hole_barrier_eV": -0.47, "work_of_separation_J_per_m2": 0.45, "shortest_distance_across_A": 2.27, "interface_dipole_eV": 0.32}, "standard_errors": {"electron_barrier_eV": 0.47, "hole_barrier_eV": 0.47, "interface_dipole_eV": 0.47}, "definitions": {"electron_barrier_eV": "The substrate's conduction edge less the Fermi level.", "hole_barrier_eV": "The Fermi level less the substrate's valence edge.", "work_of_separation_J_per_m2": "The energy to part the interface into two relaxed slabs, with the film still strained.", "shortest_distance_across_A": "The shortest distance between an atom of the substrate and one of the film.", "interface_dipole_eV": "How far joining raises the film's levels against the substrate's, from where a common vacuum level puts them.", "standard_errors": "Rough allowances for tied endings, a field in a slab, charge in r²SCAN's bands or a semimetal's gap on the k-mesh. They aren't statistical, and leave out the method's own error."}, "search": ["the learned potential PET-MAD, with D3's dispersion, relaxed 32 placings, and has a work of separation of 0.57 J/m² for this one", "Sc₂Te₃ ends, before relaxing and in one cell of its face, in ScTe₂, Sc₂Te₂ at 2.1 Å", "NbN ends, before relaxing and in one cell of its face, in N, Nb at 0.9 Å, N at 2.6 Å"], "other_endings": [], "bonding": "shortest distance across 2.27 Å (N–Sc, the film's atom first); contacts within 1.17 times their covalent radii and 0.7 Å of both atoms' shortest: N–Sc 3.1 per nm² at 2.27–2.46 Å", "structure": {"cell_A": [[-4.768, 6.746, 0.0], [-9.545, -6.746, 0.0], [0.0, 0.0, 50.4]], "symbols": "Te Te Sc Sc Te Te Sc Sc Te Te Te Te Sc Sc Te Te Sc Sc Te Te Te Te Sc Sc Te Te Sc Sc Te Te Te Te Sc Sc Te Te Sc Sc Te Te Te Te Sc Sc Te Te Sc Sc Te Te Te Te Sc Sc Te Te Sc Sc Te Te Te Te Sc Sc Te Te Sc Sc Te Te Te Te Sc Sc Te Te Sc Sc Te Te Nb N Nb N Nb N Nb N Nb N Nb N Nb N Nb N Nb N Nb N Nb N Nb N Nb N Nb N Nb N Nb N Nb N Nb N Nb N Nb N Nb N Nb N Nb N Nb N Nb N Nb N Nb N Nb N Nb N Nb N Nb N Nb N Nb N Nb N Nb N Nb N Nb N Nb N Nb N Nb N Nb N Nb N Nb N Nb N Nb N Nb N Nb N Nb N Nb N Nb N Nb N Nb N Nb N Nb N Nb N Nb N Nb N Nb N Nb N Nb N", "substrate_atoms": 80, "positions_from_the_learned_potential_A": [[-9.68, -1.78, 7.1], [-4.63, 1.78, 7.11], [-11.93, -3.37, 7.65], [-3.58, 0.0, 9.15], [-1.13, 1.58, 9.36], [-13.18, -1.58, 9.36], [-5.96, 3.37, 9.15], [-11.93, -3.37, 11.34], [-4.76, 1.71, 11.27], [-9.55, -1.71, 11.27], [-13.12, -1.69, 13.35], [-1.19, 1.69, 13.35], [-5.96, 3.37, 13.38], [-2.38, 3.37, 15.4], [-9.56, -1.66, 15.41], [-4.75, 1.66, 15.41], [-4.77, 6.75, 15.42], [-5.96, 3.37, 17.44], [-1.19, 1.69, 17.47], [-13.12, -1.69, 17.47], [-4.77, 1.69, 19.53], [-9.54, -1.69, 19.53], [-7.16, 0.0, 19.56], [-8.35, -3.37, 21.58], [-3.56, 5.03, 21.59], [-10.75, -5.03, 21.59], [-10.73, -0.0, 21.6], [-0.0, -0.0, 23.62], [-9.54, -1.69, 23.65], [-4.77, 1.69, 23.65], [-1.21, 1.68, 25.61], [-13.1, -1.69, 25.61], [-10.74, -0.0, 25.81], [-14.3, 0.0, 27.67], [-4.78, 1.7, 27.82], [-9.55, -1.69, 27.88], [-11.92, -3.37, 27.67], [-3.57, -0.01, 29.84], [-13.09, -1.68, 29.63], [-1.24, 1.65, 29.61], [-2.52, -1.78, 7.1], [-11.78, 1.78, 7.11], [-4.77, -3.37, 7.65], [-10.74, 0.0, 9.15], [-8.29, 1.58, 9.36], [-6.03, -1.58, 9.36], [-8.35, -3.37, 9.15], [-4.77, -3.37, 11.34], [-7.15, -5.04, 11.27], [-7.16, 5.04, 11.27], [-5.96, -1.69, 13.35], [-8.35, 1.69, 13.35], [-8.35, -3.37, 13.38], [-4.77, -3.37, 15.4], [-2.4, -1.66, 15.41], [-11.91, 1.66, 15.41], [-7.16, -0.0, 15.42], [-8.35, -3.37, 17.44], [-8.35, 1.69, 17.47], [-5.96, -1.69, 17.47], [-7.16, -5.06, 19.53], [-7.15, 5.06, 19.53], [-0.0, -0.0, 19.56], [-5.96, 3.37, 21.58], [-5.95, -1.71, 21.59], [-8.37, 1.71, 21.59], [-3.58, -0.0, 21.6], [-7.16, 0.0, 23.62], [-2.39, -1.69, 23.65], [-11.93, 1.69, 23.65], [-8.37, 1.69, 25.61], [-5.95, -1.69, 25.61], [-3.58, -0.0, 25.78], [-7.17, -0.01, 27.66], [-11.91, 1.67, 27.89], [-7.14, 5.03, 27.82], [-9.55, 3.36, 27.68], [-10.73, -0.02, 30.1], [-5.92, -1.66, 29.61], [-8.38, 1.65, 29.63], [-5.56, 0.27, 43.3], [-7.55, 0.55, 42.41], [-6.76, -0.58, 40.72], [-8.74, -0.3, 39.85], [-5.56, 0.26, 38.12], [-7.55, 0.55, 37.25], [-6.75, -0.58, 35.54], [-8.75, -0.31, 34.65], [-7.95, -1.43, 32.9], [-7.53, 0.53, 32.32], [-3.17, 1.95, 43.3], [-5.16, 2.23, 42.41], [-4.37, 1.11, 40.72], [-6.36, 1.39, 39.85], [-3.18, 1.95, 38.12], [-5.16, 2.23, 37.25], [-4.37, 1.11, 35.54], [-6.35, 1.39, 34.67], [-5.58, 0.27, 32.92], [-5.16, 2.22, 32.23], [-10.33, -3.1, 43.3], [-2.78, 3.92, 42.41], [-1.98, 2.79, 40.72], [-3.97, 3.08, 39.85], [-10.34, -3.11, 38.12], [-2.78, 3.92, 37.25], [-1.98, 2.79, 35.54], [-3.98, 3.07, 34.67], [-3.18, 1.97, 32.92], [-2.77, 3.89, 32.32], [-7.95, -1.42, 43.3], [-9.93, -1.14, 42.41], [-9.14, -2.26, 40.72], [-11.13, -1.98, 39.85], [-7.95, -1.42, 38.12], [-9.93, -1.14, 37.25], [-9.14, -2.26, 35.53], [-11.12, -1.98, 34.65], [-10.33, -3.11, 32.9], [-9.97, -1.1, 32.08], [-7.15, 2.52, 43.3], [-9.14, 2.8, 42.41], [-8.34, 1.67, 40.72], [-10.33, 1.95, 39.85], [-7.15, 2.51, 38.12], [-9.14, 2.8, 37.25], [-8.35, 1.67, 35.53], [-10.34, 1.95, 34.66], [-9.51, 0.84, 32.92], [-9.15, 2.82, 32.32], [-4.76, 4.2, 43.3], [-6.75, 4.48, 42.41], [-5.96, 3.36, 40.72], [-7.95, 3.64, 39.85], [-4.77, 4.2, 38.12], [-6.75, 4.48, 37.25], [-5.96, 3.35, 35.54], [-7.94, 3.64, 34.67], [-7.14, 2.52, 32.88], [-6.76, 4.49, 32.23], [-11.92, -0.86, 43.3], [-4.37, 6.17, 42.41], [-3.57, 5.04, 40.72], [-5.56, 5.32, 39.85], [-11.92, -0.86, 38.12], [-4.36, 6.17, 37.25], [-3.57, 5.04, 35.53], [-5.56, 5.32, 34.67], [-4.77, 4.2, 32.88], [-4.39, 6.18, 32.32], [-9.54, 0.83, 43.3], [-11.52, 1.11, 42.41], [-10.73, -0.02, 40.72], [-12.72, 0.27, 39.85], [-9.54, 0.83, 38.12], [-11.52, 1.11, 37.25], [-10.73, -0.02, 35.53], [-12.71, 0.27, 34.66], [-11.95, -0.88, 32.92], [-11.49, 1.07, 32.09], [-3.97, -1.98, 43.3], [-5.96, -1.7, 42.41], [-5.17, -2.83, 40.72], [-7.15, -2.55, 39.85], [-3.97, -1.98, 38.12], [-5.96, -1.7, 37.25], [-5.17, -2.83, 35.54], [-7.16, -2.55, 34.67], [-6.36, -3.67, 32.9], [-5.98, -1.71, 32.37], [-1.58, -0.29, 43.3], [-3.57, -0.01, 42.41], [-2.78, -1.14, 40.72], [-4.77, -0.86, 39.85], [-1.59, -0.3, 38.12], [-3.57, -0.02, 37.25], [-2.78, -1.14, 35.54], [-4.76, -0.85, 34.67], [-3.97, -2.0, 32.92], [-3.57, -0.02, 32.09], [-8.74, -5.35, 43.3], [-1.19, 1.67, 42.41], [-0.39, 0.55, 40.72], [-2.38, 0.83, 39.85], [-8.75, -5.36, 38.12], [-1.19, 1.67, 37.25], [-0.39, 0.55, 35.54], [-2.39, 0.82, 34.67], [-1.57, -0.3, 32.93], [-10.72, -5.07, 32.37], [-6.36, -3.67, 43.3], [-8.35, -3.39, 42.41], [-7.55, -4.51, 40.72], [-9.54, -4.23, 39.85], [-6.36, -3.67, 38.12], [-8.34, -3.39, 37.25], [-7.55, -4.52, 35.54], [-9.53, -4.23, 34.67], [-8.75, -5.35, 32.9], [-8.35, -3.39, 32.25]], "relaxed_positions_A": [[-9.68, -1.78, 7.1], [-4.63, 1.78, 7.11], [-11.93, -3.37, 7.65], [-3.58, 0.0, 9.15], [-1.13, 1.58, 9.36], [-13.18, -1.58, 9.36], [-5.96, 3.37, 9.15], [-11.93, -3.37, 11.34], [-4.76, 1.71, 11.27], [-9.55, -1.71, 11.27], [-13.12, -1.69, 13.35], [-1.19, 1.69, 13.35], [-5.96, 3.37, 13.38], [-2.38, 3.37, 15.4], [-9.56, -1.66, 15.41], [-4.75, 1.66, 15.41], [-4.77, 6.75, 15.42], [-5.96, 3.37, 17.44], [-1.19, 1.69, 17.47], [-13.12, -1.69, 17.47], [-4.77, 1.69, 19.53], [-9.54, -1.69, 19.53], [-7.16, 0.0, 19.56], [-8.35, -3.37, 21.58], [-3.56, 5.03, 21.59], [-10.75, -5.03, 21.59], [-10.73, 0.0, 21.6], [0.0, 0.0, 23.62], [-9.54, -1.69, 23.65], [-4.77, 1.69, 23.65], [-1.21, 1.69, 25.62], [-13.09, -1.7, 25.6], [-10.74, -0.0, 25.77], [-14.29, -0.02, 27.65], [-4.78, 1.7, 27.8], [-9.56, -1.67, 27.87], [-11.93, -3.35, 27.67], [-3.58, -0.01, 29.83], [-13.11, -1.69, 29.64], [-1.24, 1.64, 29.58], [-2.52, -1.78, 7.1], [-11.78, 1.78, 7.11], [-4.77, -3.37, 7.65], [-10.74, 0.0, 9.15], [-8.29, 1.58, 9.36], [-6.03, -1.58, 9.36], [-8.35, -3.37, 9.15], [-4.77, -3.37, 11.34], [-7.15, -5.04, 11.27], [-7.16, 5.04, 11.27], [-5.96, -1.69, 13.35], [-8.35, 1.69, 13.35], [-8.35, -3.37, 13.38], [-4.77, -3.37, 15.4], [-2.4, -1.66, 15.41], [-11.91, 1.66, 15.41], [-7.16, 0.0, 15.42], [-8.35, -3.37, 17.44], [-8.35, 1.69, 17.47], [-5.96, -1.69, 17.47], [-7.16, -5.06, 19.53], [-7.15, 5.06, 19.53], [0.0, 0.0, 19.56], [-5.96, 3.37, 21.58], [-5.95, -1.71, 21.59], [-8.37, 1.71, 21.59], [-3.58, 0.0, 21.6], [-7.16, 0.0, 23.62], [-2.39, -1.69, 23.65], [-11.93, 1.69, 23.65], [-8.38, 1.7, 25.6], [-5.95, -1.7, 25.61], [-3.58, -0.0, 25.73], [-7.18, 0.01, 27.64], [-11.91, 1.67, 27.88], [-7.15, 5.03, 27.8], [-9.54, 3.35, 27.68], [-10.73, -0.01, 30.06], [-5.92, -1.65, 29.58], [-8.36, 1.67, 29.64], [-5.56, 0.27, 43.34], [-7.55, 0.55, 42.46], [-6.76, -0.58, 40.76], [-8.74, -0.3, 39.89], [-5.56, 0.26, 38.17], [-7.55, 0.55, 37.3], [-6.76, -0.58, 35.57], [-8.75, -0.3, 34.69], [-7.95, -1.43, 32.95], [-7.52, 0.53, 32.38], [-3.17, 1.95, 43.34], [-5.16, 2.23, 42.46], [-4.37, 1.11, 40.76], [-6.36, 1.39, 39.89], [-3.18, 1.95, 38.17], [-5.16, 2.23, 37.3], [-4.37, 1.11, 35.57], [-6.35, 1.39, 34.71], [-5.57, 0.27, 32.96], [-5.16, 2.22, 32.29], [-10.33, -3.1, 43.34], [-2.78, 3.92, 42.46], [-1.98, 2.79, 40.76], [-3.97, 3.08, 39.89], [-10.34, -3.11, 38.17], [-2.78, 3.92, 37.3], [-1.98, 2.8, 35.57], [-3.97, 3.07, 34.71], [-3.18, 1.96, 32.96], [-2.77, 3.89, 32.38], [-7.95, -1.42, 43.34], [-9.93, -1.14, 42.46], [-9.14, -2.26, 40.76], [-11.13, -1.98, 39.89], [-7.95, -1.42, 38.17], [-9.93, -1.14, 37.3], [-9.14, -2.26, 35.57], [-11.12, -1.98, 34.69], [-10.33, -3.1, 32.95], [-9.97, -1.1, 32.13], [-7.15, 2.52, 43.34], [-9.14, 2.8, 42.46], [-8.34, 1.67, 40.76], [-10.33, 1.95, 39.89], [-7.15, 2.51, 38.17], [-9.14, 2.8, 37.3], [-8.34, 1.67, 35.57], [-10.34, 1.94, 34.69], [-9.52, 0.84, 32.95], [-9.15, 2.82, 32.38], [-4.76, 4.2, 43.34], [-6.75, 4.48, 42.46], [-5.96, 3.36, 40.76], [-7.95, 3.64, 39.89], [-4.77, 4.2, 38.17], [-6.75, 4.48, 37.3], [-5.96, 3.36, 35.57], [-7.94, 3.64, 34.71], [-7.14, 2.52, 32.92], [-6.76, 4.49, 32.29], [-11.92, -0.86, 43.34], [-4.37, 6.17, 42.46], [-3.57, 5.04, 40.76], [-5.56, 5.32, 39.89], [-11.92, -0.86, 38.17], [-4.36, 6.17, 37.3], [-3.57, 5.04, 35.57], [-5.56, 5.32, 34.71], [-4.78, 4.19, 32.92], [-4.39, 6.19, 32.38], [-9.54, 0.83, 43.34], [-11.52, 1.11, 42.46], [-10.73, -0.02, 40.76], [-12.72, 0.27, 39.89], [-9.54, 0.83, 38.17], [-11.52, 1.11, 37.3], [-10.73, -0.02, 35.56], [-12.71, 0.27, 34.69], [-11.94, -0.87, 32.95], [-11.49, 1.07, 32.13], [-3.97, -1.98, 43.34], [-5.96, -1.7, 42.46], [-5.17, -2.83, 40.76], [-7.15, -2.55, 39.89], [-3.97, -1.98, 38.17], [-5.96, -1.7, 37.3], [-5.17, -2.83, 35.57], [-7.16, -2.55, 34.72], [-6.37, -3.67, 32.95], [-5.98, -1.72, 32.43], [-1.58, -0.29, 43.34], [-3.57, -0.02, 42.46], [-2.78, -1.14, 40.76], [-4.77, -0.86, 39.89], [-1.59, -0.3, 38.17], [-3.57, -0.02, 37.3], [-2.78, -1.14, 35.57], [-4.76, -0.85, 34.7], [-3.97, -2.0, 32.96], [-3.57, -0.02, 32.09], [-8.74, -5.35, 43.34], [-1.19, 1.67, 42.46], [-0.39, 0.55, 40.76], [-2.38, 0.83, 39.89], [-8.75, -5.36, 38.17], [-1.19, 1.67, 37.3], [-0.39, 0.55, 35.57], [-2.39, 0.82, 34.7], [-1.58, -0.3, 32.96], [-10.71, -5.06, 32.43], [-6.36, -3.67, 43.34], [-8.35, -3.39, 42.46], [-7.55, -4.51, 40.76], [-9.54, -4.23, 39.89], [-6.36, -3.67, 38.17], [-8.34, -3.39, 37.3], [-7.55, -4.51, 35.57], [-9.53, -4.23, 34.72], [-8.74, -5.35, 32.95], [-8.35, -3.39, 32.3]], "largest_force_eV_per_A": 0.026}, "notes_on_the_results": {"known_limit": "Against measurements of liquid metals on crystals with a gap, this method's works of separation did worse than predicting no change. They are those of ideal, clean faces, and can be many times the measured ones, above all on diamond, SiC and nitrides. ", "warnings": ["r²SCAN all but closes Sc₂Te₃'s gap, so its edges are less sure.", "The Fermi level has reached r²SCAN's own valence band, whose carriers hold it back, so the barriers are less sure. The edges are read just behind the relaxed atoms.", "A negative barrier's size isn't reliable, since the edges were corrected after the charge had settled, and the k-mesh misses the band's extremum. It means that there is little or no barrier, and that the other is about the gap."]}, "run_times": ["structure search with the learned potential PET-MAD and D3 (200 atoms): 265 s on 16 vCPUs (AMD EPYC).", "r²SCAN+rVV10 potentials and edges of a bulk crystal in our DFT code (20 atoms): 26 s on 16 vCPUs (Intel Xeon).", "HSE06 band edges of a bulk crystal in our DFT code (20 atoms): 36 s on 60 vCPUs (AMD EPYC).", "r²SCAN+rVV10 relaxation of a slab in our DFT code, 3 runs (80 to 200 atoms): 67 to 653 s each on 16 vCPUs (AMD EPYC).", "r²SCAN+rVV10 single point of a slab in our DFT code (200 atoms): 479 s on 60 vCPUs (Intel Xeon).", "r²SCAN+rVV10 single point of a slab in our DFT code, 2 runs (80 to 120 atoms): 100 to 118 s each on 16 vCPUs (AMD EPYC)."]}